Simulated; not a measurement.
{"series": "Adsorption of compounds of Ga on Si(100)-(2×1), with one Cl on each dimer atom", "what_changes": "the ligands", "about": "These values are gathered from the members' own records, and the series may have further members that aren't given here. A pair of members is compared in the methods that have both. The methods disagree on it if two put it in opposite orders, each by more than any stated margin, and it's otherwise too close to tell if one is within that margin. Signs are counted likewise. A percentage is null where the mean size is within the margin. Agreement between methods doesn't show that they're right.", "quantities": [{"quantity": "adsorption energy, in eV", "methods_and_checks": ["Plane-wave PAW DFT, with one adsorbate in a periodic slab's cell. A learned potential proposed the poses, r²SCAN+rVV10 relaxed the best, and the other functionals took its lowest structure, which they relaxed again on metals and left as it was elsewhere, so another form may be lower in them. Each value is for the lowest structure found in which the adsorbate stays whole, counted from the clean slab and the free adsorbate, and is negative for binding. A member that reacted in every start, or in effect in its lowest structure, is missing. Reactions weren't searched for and no barrier was calculated, so a member with no remark on a lower product may be only metastable too. Members can also differ in their cell, as each one's coverage shows, and unlike surfaces in their slab's thickness and in how fully they're ended."], "members": [{"member": "GaCl3", "note": "0.8 per nm²; Ga partly bonded to the surface's Cl at 2.80 Å; counted from the monomer, though its vapour can be largely dimers; its class is unchecked against measurements", "r²SCAN+rVV10": -0.41, "rev-vdW-DF2": -0.34, "RPBE-D3": -0.28, "HSE06-D3": -0.48, "ωB97M-V": -0.43}, {"member": "GaMe3", "note": "0.8 per nm²; no bond to the surface; the search also met a lower product of a reaction, at -1.19 eV in r²SCAN+rVV10; its class is unchecked against measurements", "r²SCAN+rVV10": -0.37, "rev-vdW-DF2": -0.32, "RPBE-D3": -0.31, "HSE06-D3": -0.41, "ωB97M-V": -0.4}, {"member": "GaEt3", "note": "0.8 per nm²; no bond to the surface; the search also met a lower product of a reaction, at -1.41 eV in r²SCAN+rVV10; its class is unchecked against measurements", "r²SCAN+rVV10": -0.54, "rev-vdW-DF2": -0.49, "RPBE-D3": -0.46, "HSE06-D3": -0.58, "ωB97M-V": -0.6}], "agreement": {"margin": 0.05, "all methods": {"on_each_member's_sign": {"agree": 3, "disagree": 0}, "on_each_pair's_order": {"agree": 2, "disagree": 0, "too_close_to_tell": 1}}, "rev-vdW-DF2 against r²SCAN+rVV10": {"on_each_member's_sign": {"agree": 3, "disagree": 0}, "on_each_pair's_order": {"agree": 2, "disagree": 0, "too_close_to_tell": 1}, "mean_difference": 0.0567, "mean_absolute_difference_as_percent_of_the_mean_size": 12.9, "mean_absolute_difference_in_changes_between_members_as_percent_of_their_mean_size": 11.8}, "RPBE-D3 against r²SCAN+rVV10": {"on_each_member's_sign": {"agree": 3, "disagree": 0}, "on_each_pair's_order": {"agree": 2, "disagree": 0, "too_close_to_tell": 1}, "mean_difference": 0.09, "mean_absolute_difference_as_percent_of_the_mean_size": 20.5, "mean_absolute_difference_in_changes_between_members_as_percent_of_their_mean_size": 41.2}, "HSE06-D3 against r²SCAN+rVV10": {"on_each_member's_sign": {"agree": 3, "disagree": 0}, "on_each_pair's_order": {"agree": 2, "disagree": 0, "too_close_to_tell": 1}, "mean_difference": -0.05, "mean_absolute_difference_as_percent_of_the_mean_size": 11.4, "mean_absolute_difference_in_changes_between_members_as_percent_of_their_mean_size": 17.6}, "ωB97M-V against r²SCAN+rVV10": {"on_each_member's_sign": {"agree": 3, "disagree": 0}, "on_each_pair's_order": {"agree": 2, "disagree": 0, "too_close_to_tell": 1}, "mean_difference": -0.0367, "mean_absolute_difference_as_percent_of_the_mean_size": 8.3, "mean_absolute_difference_in_changes_between_members_as_percent_of_their_mean_size": 23.5}}}]}